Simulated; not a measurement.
{"material": "I-4 InPS₄(100) on I4mm Pb₂ZrTiO₆(110) [perovskite (100)]", "family": "junctions of semiconductors and insulators", "design": {"substrate": "Pb2ZrTiO6", "film": "InPS4", "fit": 1}, "method": "One abrupt interface between two stoichiometric slabs in vacuum, at 0 K, with the film strained to the substrate. Indices are on the axes of each space group's standard setting. Each crystal was relaxed beforehand in r²SCAN+rVV10 in VASP. The learned potential PET-MAD ranked its faces and endings, and with D3 chose the arrangement, and but for magnetic metals and some other magnets set the film's thinning and inner displacements and each slab's far face, which DFT holds as they are. r²SCAN+rVV10 in our DFT code (PAW, 480 eV, dipole correction) relaxed up to 6 Å on each side of the interface, and the same atoms of each slab alone, for up to three pairs of endings. The values are those of the pair with the highest work of separation less the cost of its two cuts, which is the potential's less what the bare slabs gain in DFT. Band edges are those of the unstrained bulk crystals in HSE06, plus any spin–orbit shift, lined up by the atoms' potentials in each slab's middle, and followed to the interface along any field there. The spin–orbit shifts of Pb₂ZrTiO₆ are HSE06's own, on that build. They're how far the whole zone's edges move, against the mean potential, when the coupling is turned on. The spin–orbit shifts of InPS₄ are from r²SCAN in VASP.", "check_against_measurements": {"summary": "The valence offsets were compared with published measurements on 103 pairs, whatever face was measured, and the conduction offsets on 40, many of them derived from measured gaps. They were 0.91 and 0.93 eV off (root mean square). Half of the valence offsets were within 0.38 eV, but 19 missed by over 1 eV, and the worst by 3.9 eV. Sorted afterwards, those with a face that is said to be made neutral by a partly filled plane, or with a warning of a field, did no better than predicting no change, and those with a gap of over 6 eV were about 1.2 eV off. The work and the dipole are unchecked. About a fifth of the library was added after this comparison: most of its magnets, ordered alloys and semimetals, every crystal of over 24 atoms, and those with Pr, Nd or a noble gas.", "properties": {"valence offset": {"bar": "missed, with a mean error in a change of 0.92 eV, against a bar of 0.35 and 1.76 for predicting no change", "least_change_taken_as_resolved": "0.95 eV"}, "conduction offset": {"bar": "missed, with a mean error in a change of 0.70 eV, against a bar of 0.35 and 1.42 for predicting no change", "least_change_taken_as_resolved": "0.95 eV"}}}, "known_limit": "Our DFT code often warns that a k-mesh, which is shifted off Γ, lacks the crystal's symmetry. For 107 bulk crystals with that warning, the HSE06 gaps were within 0.1 eV of VASP's. Its effect on the slabs is untested.", "warnings": ["Pb₂ZrTiO₆ is a small ordered cell, which stands for a crystal whose mixed atoms are usually disordered. Its gap and band edges may differ from a random one's by a few tenths of an eV.", "Nothing tests how far the two crystals would react in time, or whether this interface could be grown. Other faces, endings or oxygen contents can give very different values."], "caution": "Some of these results are doubtful; see the notes after them.", "substrate": {"formula": "Pb2ZrTiO6", "space_group": "I4mm", "lattice_lengths_A": [5.683, 5.683, 8.287], "face": "(110)", "cells_in_the_ending": 1, "outer_planes_before_relaxing": "ZrTiO₄, Pb₂O₂ at 2.0 Å", "on_the_relaxed_bare_face": "each element's outermost atom lies at a depth of 0.0 Å for O, 0.2 Å for Zr, 0.3 Å for Ti and 1.7 Å for Pb", "hse06_gap_eV": 3.11, "r2scan_rvv10_gap_without_spin_orbit_coupling_eV": 2.58, "spin_orbit_coupling_included": true, "bare_ionisation_energy_eV": 5.91, "bare_electron_affinity_eV": 2.8}, "film": {"formula": "InPS4", "space_group": "I-4", "lattice_lengths_A": [5.637, 5.637, 9.058], "face": "(100)", "cells_in_the_ending": 1, "outer_planes_before_relaxing": "S₂, InP at 1.3 Å, S₂ at 2.6 Å, S₂ at 2.9 Å (the cut goes through a plane of S₃, and leaves it partly filled, with S₂)", "on_the_relaxed_bare_face": "each element's outermost atom lies at a depth of 0.0 Å for S, 1.2 Å for P and 1.8 Å for In", "note": "The lattice lengths are the unstrained crystal's, and the bare levels the strained film's.", "hse06_gap_eV": 3.47, "r2scan_rvv10_gap_without_spin_orbit_coupling_eV": 2.81, "spin_orbit_coupling_included": true, "bare_ionisation_energy_eV": 7.08, "bare_electron_affinity_eV": 3.62}, "fit": "2 cells of InPS₄(100) on 3 of Pb₂ZrTiO₆(110), with [010] along [1-11], in 99.9 Å² and 234 atoms; the film is strained by +2.7% and −4.8% in the plane and +2.1% along its normal", "values": {"valence_offset_eV": -1.48, "conduction_offset_eV": -1.13, "work_of_separation_J_per_m2": 0.29, "shortest_distance_across_A": 2.76, "interface_dipole_eV": -0.31, "alignment": "staggered (type II), with the lower conduction edge in InPS₄ and the higher valence edge in Pb₂ZrTiO₆"}, "standard_errors": {}, "definitions": {"valence_offset_eV": "The film's valence edge less the substrate's.", "conduction_offset_eV": "The film's conduction edge less the substrate's.", "work_of_separation_J_per_m2": "The energy to part the interface into two relaxed slabs, with the film still strained.", "shortest_distance_across_A": "The shortest distance between an atom of the substrate and one of the film.", "interface_dipole_eV": "How far joining raises the film's levels against the substrate's, from where a common vacuum level puts them."}, "search": ["the learned potential PET-MAD, with D3's dispersion, relaxed 32 placings of 2 pairs of endings, and has a work of separation of 0.41 J/m² for this one", "Pb₂ZrTiO₆ ends, before relaxing and in one cell of its face, in ZrTiO₄, Pb₂O₂ at 2.0 Å", "InPS₄ ends, before relaxing and in one cell of its face, in S₂, InP at 1.3 Å, S₂ at 2.6 Å, S₂ at 2.9 Å (the cut goes through a plane of S₃, and leaves it partly filled, with S₂)", "Pb₂ZrTiO₆'s indices are on its ordered cell's axes, and its (110) is the (100) face of its parent perovskite"], "other_endings": ["in the same DFT with Pb₂ZrTiO₆ ending in Pb₂O₂, ZrTiO₄ at 2.1 Å, which ranks 0.12 J/m² behind: valence offset −1.63 eV, conduction offset −1.28 eV, dipole −0.15 eV and work of separation 0.18 J/m², with a bare ionisation energy of 5.60 eV for Pb₂ZrTiO₆ and S–O nearest across (its joined cell's furthest atom, of In, moved 1.09 Å)"], "bonding": "shortest distance across 2.76 Å (S–Ti, the film's atom first); contacts within 1.17 times their covalent radii and 0.7 Å of both atoms' shortest: S–Ti 1.0 per nm² at 2.76 Å, S–Zr 2.0 per nm² at 2.94–2.99 Å", "structure": {"cell_A": [[5.772, 0.0, 0.0], [-0.53, 17.308, 0.0], [0.0, 0.0, 53.76]], "symbols": "O Pb Pb O Zr Ti O O O O O Pb Pb O Zr Ti O O O O O Pb Pb O Zr Ti O O O O O Pb Pb O Zr Ti O O O O O Pb Pb O Zr Ti O O O O O Pb Pb O Zr Ti O O O O O Pb Pb O Zr Ti O O O O O Pb Pb O Zr Ti O O O O O Pb Pb O Zr Ti O O O O O Pb Pb O Zr Ti O O O O O Pb Pb O Zr Ti O O O O O Pb Pb O Zr Ti O O O O O Pb Pb O Zr Ti O O O O O Pb Pb O Zr Ti O O O O O Pb Pb O Zr Ti O O O O S S In P S S S S In P S S S S In P S S S S In P S S S S In P S S S S In P S S S S In P S S S S In P S S S S In P S S S S In P S S S S In P S S S S In P S S S S In P S S S S In P S S", "substrate_atoms": 150, "positions_from_the_learned_potential_A": [[4.8, 1.56, 6.67], [4.1, 3.86, 6.77], [1.29, 1.42, 6.7], [1.71, 3.7, 6.8], [4.5, 1.13, 8.67], [1.47, 4.09, 8.62], [3.43, 2.86, 8.72], [-0.03, 5.16, 8.56], [2.82, 5.53, 8.59], [0.63, 2.26, 8.77], [1.75, 3.92, 10.63], [1.43, 1.33, 10.78], [4.19, 4.09, 10.73], [4.72, 1.11, 10.75], [1.51, 4.14, 12.71], [4.49, 1.24, 12.71], [0.11, 5.5, 12.71], [3.18, 2.52, 12.71], [0.28, 2.45, 12.71], [3.16, 5.42, 12.71], [4.69, 1.05, 14.66], [4.25, 4.28, 14.72], [1.45, 1.39, 14.72], [1.72, 3.93, 14.78], [4.48, 1.25, 16.73], [1.52, 4.12, 16.73], [3.08, 2.61, 16.73], [0.2, 5.4, 16.73], [3.07, 5.33, 16.73], [0.36, 2.53, 16.73], [1.72, 3.93, 18.68], [1.45, 1.39, 18.74], [4.25, 4.28, 18.74], [4.69, 1.05, 18.8], [1.53, 4.1, 20.72], [4.53, 1.23, 20.79], [0.06, 5.4, 20.72], [3.27, 2.58, 20.77], [0.29, 2.45, 20.69], [3.17, 5.41, 20.68], [4.68, 1.13, 22.74], [4.39, 4.19, 22.52], [1.64, 1.2, 23.18], [1.76, 4.16, 22.79], [4.54, 1.34, 24.78], [1.62, 4.16, 24.58], [3.07, 2.64, 24.65], [0.29, 5.44, 24.8], [3.04, 5.39, 24.95], [0.39, 2.63, 24.71], [4.62, 7.33, 6.67], [3.92, 9.63, 6.77], [1.12, 7.19, 6.7], [1.54, 9.47, 6.8], [4.32, 6.9, 8.67], [1.3, 9.86, 8.62], [3.26, 8.63, 8.72], [-0.21, 10.93, 8.56], [2.64, 11.3, 8.59], [0.45, 8.03, 8.77], [1.57, 9.69, 10.63], [1.26, 7.1, 10.78], [4.01, 9.86, 10.73], [4.54, 6.88, 10.75], [1.33, 9.91, 12.71], [4.32, 7.01, 12.71], [-0.07, 11.27, 12.71], [3.0, 8.28, 12.71], [0.1, 8.22, 12.71], [2.98, 11.19, 12.71], [4.51, 6.82, 14.66], [4.07, 10.05, 14.72], [1.27, 7.16, 14.72], [1.54, 9.7, 14.78], [4.31, 7.02, 16.73], [1.34, 9.89, 16.73], [2.9, 8.38, 16.73], [0.03, 11.17, 16.73], [2.9, 11.1, 16.73], [0.18, 8.3, 16.73], [1.54, 9.7, 18.68], [1.27, 7.16, 18.74], [4.07, 10.05, 18.74], [4.51, 6.82, 18.8], [1.35, 9.86, 20.75], [4.34, 7.03, 20.74], [0.0, 11.29, 20.82], [3.01, 8.27, 20.75], [0.08, 8.21, 20.66], [2.97, 11.21, 20.71], [4.47, 6.74, 22.72], [4.09, 9.88, 23.11], [1.54, 7.17, 23.11], [1.48, 9.71, 22.82], [4.45, 6.83, 24.69], [1.26, 10.0, 24.65], [3.04, 8.31, 24.57], [-0.04, 11.21, 24.63], [2.8, 11.17, 24.66], [0.18, 8.38, 24.8], [4.45, 13.1, 6.67], [3.75, 15.4, 6.77], [0.94, 12.96, 6.7], [1.36, 15.24, 6.8], [4.14, 12.67, 8.67], [1.12, 15.63, 8.62], [3.08, 14.4, 8.72], [-0.38, 16.7, 8.56], [2.46, 17.07, 8.59], [0.27, 13.8, 8.77], [1.39, 15.45, 10.63], [1.08, 12.87, 10.78], [3.83, 15.63, 10.73], [4.37, 12.65, 10.75], [1.15, 15.67, 12.71], [4.14, 12.78, 12.71], [-0.25, 17.03, 12.71], [2.82, 14.05, 12.71], [-0.08, 13.99, 12.71], [2.8, 16.96, 12.71], [4.34, 12.59, 14.66], [3.89, 15.82, 14.72], [1.09, 12.93, 14.72], [1.36, 15.47, 14.78], [4.13, 12.79, 16.73], [1.17, 15.66, 16.73], [2.73, 14.15, 16.73], [-0.15, 16.94, 16.73], [2.72, 16.87, 16.73], [0.0, 14.07, 16.73], [1.36, 15.47, 18.68], [1.09, 12.93, 18.74], [3.89, 15.82, 18.74], [4.34, 12.59, 18.8], [1.16, 15.69, 20.73], [4.08, 12.78, 20.75], [-0.28, 17.0, 20.72], [2.79, 14.04, 20.69], [-0.07, 13.97, 20.69], [2.77, 17.0, 20.73], [4.29, 12.78, 22.75], [4.03, 15.9, 23.0], [0.98, 12.77, 22.59], [1.24, 15.4, 22.8], [4.05, 12.86, 24.76], [1.16, 15.51, 24.59], [2.67, 14.25, 24.87], [-0.12, 16.97, 24.67], [2.66, 17.0, 24.59], [-0.12, 14.19, 24.89], [4.01, 0.74, 47.09], [1.33, 2.7, 46.84], [5.42, 9.53, 45.27], [2.82, 1.87, 45.86], [4.22, 3.15, 44.92], [2.13, 0.75, 44.27], [1.15, 5.28, 44.3], [4.45, 7.43, 44.03], [2.96, 4.21, 42.96], [0.04, 6.38, 42.96], [1.37, 7.4, 41.8], [4.74, 5.26, 41.6], [4.2, 0.96, 41.43], [1.67, 3.04, 41.18], [-0.05, 8.51, 40.09], [3.07, 2.01, 40.08], [4.38, 3.11, 38.98], [1.99, 0.93, 38.72], [1.18, 5.29, 38.55], [4.43, 7.36, 38.3], [2.97, 4.18, 37.22], [0.05, 6.34, 37.2], [1.36, 7.44, 36.1], [4.74, 5.26, 35.84], [4.2, 0.96, 35.67], [1.67, 3.04, 35.42], [-0.05, 8.51, 34.34], [3.07, 2.01, 34.32], [4.38, 3.11, 33.22], [1.98, 0.94, 32.96], [1.21, 5.22, 32.64], [4.51, 7.37, 32.44], [3.06, 4.12, 31.38], [0.1, 6.33, 31.34], [1.48, 7.4, 30.26], [4.79, 5.25, 29.97], [4.13, 0.81, 30.21], [1.97, 3.06, 29.3], [0.43, 9.39, 29.19], [3.37, 1.69, 28.52], [4.88, 2.39, 27.4], [2.24, 0.46, 27.36], [3.74, 9.39, 47.09], [1.07, 11.35, 46.84], [5.69, 0.88, 45.27], [2.56, 10.52, 45.86], [3.95, 11.8, 44.92], [1.86, 9.4, 44.27], [0.88, 13.93, 44.3], [4.18, 16.08, 44.03], [2.69, 12.87, 42.96], [-0.23, 15.03, 42.96], [1.11, 16.05, 41.8], [4.48, 13.91, 41.6], [3.93, 9.62, 41.43], [1.41, 11.69, 41.18], [-0.31, 17.16, 40.09], [2.8, 10.66, 40.08], [4.12, 11.77, 38.98], [1.73, 9.58, 38.72], [0.91, 13.94, 38.55], [4.16, 16.02, 38.3], [2.7, 12.84, 37.22], [-0.22, 14.99, 37.2], [1.1, 16.1, 36.1], [4.48, 13.91, 35.84], [3.93, 9.62, 35.67], [1.41, 11.69, 35.42], [-0.31, 17.16, 34.34], [2.8, 10.66, 34.32], [4.12, 11.77, 33.22], [1.73, 9.58, 32.96], [0.86, 13.85, 32.75], [4.15, 15.95, 32.61], [2.74, 12.88, 31.48], [-0.23, 14.99, 31.45], [1.12, 16.08, 30.41], [4.45, 13.96, 30.06], [3.9, 9.67, 29.86], [1.56, 11.79, 29.43], [0.54, 0.72, 29.16], [3.08, 10.8, 28.33], [4.41, 11.9, 27.42], [1.96, 9.45, 27.2]], "relaxed_positions_A": [[4.8, 1.56, 6.67], [4.1, 3.86, 6.77], [1.29, 1.42, 6.7], [1.71, 3.7, 6.8], [4.5, 1.13, 8.67], [1.47, 4.09, 8.62], [3.43, 2.86, 8.72], [-0.03, 5.16, 8.56], [2.82, 5.53, 8.59], [0.63, 2.26, 8.77], [1.75, 3.92, 10.63], [1.43, 1.33, 10.78], [4.19, 4.09, 10.73], [4.72, 1.11, 10.75], [1.51, 4.14, 12.71], [4.49, 1.24, 12.71], [0.11, 5.5, 12.71], [3.18, 2.52, 12.71], [0.28, 2.45, 12.71], [3.16, 5.42, 12.71], [4.69, 1.05, 14.66], [4.25, 4.28, 14.72], [1.45, 1.39, 14.72], [1.72, 3.93, 14.78], [4.48, 1.25, 16.73], [1.52, 4.12, 16.73], [3.08, 2.61, 16.73], [0.2, 5.4, 16.73], [3.07, 5.33, 16.73], [0.36, 2.53, 16.73], [1.72, 3.93, 18.68], [1.45, 1.39, 18.74], [4.25, 4.28, 18.74], [4.69, 1.05, 18.8], [1.53, 4.11, 20.72], [4.54, 1.23, 20.75], [0.07, 5.42, 20.76], [3.26, 2.57, 20.78], [0.27, 2.47, 20.7], [3.18, 5.41, 20.7], [4.7, 1.12, 22.74], [4.41, 4.19, 22.49], [1.7, 1.2, 23.2], [1.78, 4.13, 22.81], [4.59, 1.32, 24.72], [1.65, 4.15, 24.6], [3.1, 2.62, 24.69], [0.31, 5.45, 24.79], [3.06, 5.39, 24.98], [0.42, 2.62, 24.78], [4.62, 7.33, 6.67], [3.92, 9.63, 6.77], [1.12, 7.19, 6.7], [1.54, 9.47, 6.8], [4.32, 6.9, 8.67], [1.3, 9.86, 8.62], [3.26, 8.63, 8.72], [-0.21, 10.93, 8.56], [2.64, 11.3, 8.59], [0.45, 8.03, 8.77], [1.57, 9.69, 10.63], [1.26, 7.1, 10.78], [4.01, 9.86, 10.73], [4.54, 6.88, 10.75], [1.33, 9.91, 12.71], [4.32, 7.01, 12.71], [-0.07, 11.27, 12.71], [3.0, 8.28, 12.71], [0.1, 8.22, 12.71], [2.98, 11.19, 12.71], [4.51, 6.82, 14.66], [4.07, 10.05, 14.72], [1.27, 7.16, 14.72], [1.54, 9.7, 14.78], [4.31, 7.02, 16.73], [1.34, 9.89, 16.73], [2.9, 8.38, 16.73], [0.03, 11.17, 16.73], [2.9, 11.1, 16.73], [0.18, 8.3, 16.73], [1.54, 9.7, 18.68], [1.27, 7.16, 18.74], [4.07, 10.05, 18.74], [4.51, 6.82, 18.8], [1.35, 9.85, 20.74], [4.34, 7.03, 20.73], [-0.0, 11.3, 20.83], [3.0, 8.27, 20.77], [0.07, 8.22, 20.68], [2.96, 11.22, 20.73], [4.46, 6.77, 22.74], [4.1, 9.86, 23.12], [1.55, 7.14, 23.12], [1.47, 9.72, 22.82], [4.47, 6.83, 24.7], [1.27, 9.99, 24.63], [3.04, 8.32, 24.61], [-0.05, 11.2, 24.66], [2.81, 11.16, 24.72], [0.18, 8.38, 24.85], [4.45, 13.1, 6.67], [3.75, 15.4, 6.77], [0.94, 12.96, 6.7], [1.36, 15.24, 6.8], [4.14, 12.67, 8.67], [1.12, 15.63, 8.62], [3.08, 14.4, 8.72], [-0.38, 16.7, 8.56], [2.46, 17.07, 8.59], [0.27, 13.8, 8.77], [1.39, 15.45, 10.63], [1.08, 12.87, 10.78], [3.83, 15.63, 10.73], [4.37, 12.65, 10.75], [1.15, 15.67, 12.71], [4.14, 12.78, 12.71], [-0.25, 17.03, 12.71], [2.82, 14.05, 12.71], [-0.08, 13.99, 12.71], [2.8, 16.96, 12.71], [4.34, 12.59, 14.66], [3.89, 15.82, 14.72], [1.09, 12.93, 14.72], [1.36, 15.47, 14.78], [4.13, 12.79, 16.73], [1.17, 15.66, 16.73], [2.73, 14.15, 16.73], [-0.15, 16.94, 16.73], [2.72, 16.87, 16.73], [0.0, 14.07, 16.73], [1.36, 15.47, 18.68], [1.09, 12.93, 18.74], [3.89, 15.82, 18.74], [4.34, 12.59, 18.8], [1.15, 15.7, 20.72], [4.08, 12.78, 20.73], [-0.28, 17.02, 20.74], [2.78, 14.03, 20.71], [-0.08, 13.98, 20.7], [2.78, 16.99, 20.77], [4.29, 12.78, 22.75], [4.01, 15.89, 22.96], [1.01, 12.77, 22.54], [1.22, 15.41, 22.81], [4.07, 12.86, 24.71], [1.17, 15.5, 24.61], [2.67, 14.25, 24.88], [-0.1, 16.98, 24.74], [2.67, 16.99, 24.61], [-0.12, 14.19, 24.93], [3.99, 0.74, 47.08], [1.32, 2.7, 46.83], [5.41, 9.53, 45.25], [2.81, 1.87, 45.85], [4.2, 3.14, 44.91], [2.11, 0.74, 44.26], [1.13, 5.28, 44.29], [4.44, 7.43, 44.02], [2.94, 4.21, 42.94], [0.02, 6.37, 42.95], [1.36, 7.4, 41.79], [4.73, 5.25, 41.58], [4.18, 0.96, 41.42], [1.66, 3.03, 41.16], [-0.06, 8.51, 40.08], [3.05, 2.01, 40.07], [4.37, 3.11, 38.96], [1.98, 0.93, 38.71], [1.16, 5.29, 38.54], [4.42, 7.36, 38.29], [2.96, 4.18, 37.2], [0.03, 6.34, 37.19], [1.35, 7.44, 36.09], [4.73, 5.25, 35.83], [4.18, 0.96, 35.66], [1.66, 3.03, 35.41], [-0.06, 8.51, 34.33], [3.05, 2.01, 34.31], [4.37, 3.11, 33.21], [1.97, 0.93, 32.95], [1.19, 5.21, 32.68], [4.46, 7.33, 32.51], [3.02, 4.14, 31.37], [0.08, 6.34, 31.37], [1.44, 7.45, 30.33], [4.77, 5.28, 29.99], [4.1, 0.81, 30.22], [1.91, 3.07, 29.36], [0.38, 9.39, 29.09], [3.34, 1.72, 28.53], [4.86, 2.44, 27.43], [2.2, 0.55, 27.31], [3.73, 9.39, 47.08], [1.05, 11.35, 46.83], [5.67, 0.88, 45.25], [2.54, 10.52, 45.85], [3.94, 11.8, 44.91], [1.85, 9.4, 44.26], [0.87, 13.93, 44.29], [4.17, 16.08, 44.02], [2.68, 12.87, 42.94], [-0.24, 15.03, 42.95], [1.09, 16.05, 41.79], [4.47, 13.91, 41.58], [3.92, 9.61, 41.42], [1.4, 11.69, 41.16], [-0.33, 17.16, 40.08], [2.79, 10.66, 40.07], [4.1, 11.77, 38.96], [1.71, 9.58, 38.71], [0.9, 13.94, 38.54], [4.15, 16.02, 38.29], [2.69, 12.83, 37.2], [-0.23, 14.99, 37.19], [1.08, 16.09, 36.09], [4.47, 13.91, 35.83], [3.92, 9.61, 35.66], [1.4, 11.69, 35.41], [-0.33, 17.16, 34.33], [2.79, 10.66, 34.31], [4.1, 11.77, 33.21], [1.72, 9.57, 32.95], [0.87, 13.86, 32.74], [4.13, 15.93, 32.63], [2.71, 12.85, 31.43], [-0.24, 15.01, 31.43], [1.07, 16.13, 30.4], [4.45, 13.96, 30.04], [3.91, 9.6, 29.95], [1.57, 11.75, 29.43], [0.47, 0.75, 29.05], [3.11, 10.72, 28.37], [4.49, 11.74, 27.46], [1.99, 9.38, 27.22]], "largest_force_eV_per_A": 0.069}, "notes_on_the_results": {"warnings": ["InPS₄'s bare levels, and so the dipole, are those of its partly filled plane, and may be far from a real surface's. So may the line-up, where the crystals hardly bond.", "The comparison with measurements had no search of the whole zone, and took every spin–orbit shift from r²SCAN, so it doesn't test how the edges of Pb₂ZrTiO₆ are found here."]}, "run_times": ["structure search with the learned potential PET-MAD and D3 (234 atoms): 797 s on 16 vCPUs (AMD EPYC).", "r²SCAN+rVV10 potentials and edges of a bulk crystal in our DFT code, 2 runs (6 to 10 atoms): 7 to 9 s each on 16 vCPUs (AMD EPYC).", "HSE06 band edges of a bulk crystal in our DFT code, 2 runs (6 to 10 atoms): 31 to 39 s each on 16 vCPUs (Intel Xeon).", "r²SCAN+rVV10 relaxation of a slab in our DFT code, 5 runs (84 to 234 atoms): 71 to 2,775 s each on 16 vCPUs (AMD EPYC, Intel Xeon).", "r²SCAN+rVV10 single point of a slab in our DFT code, 5 runs (84 to 234 atoms): 41 to 527 s each on 16 vCPUs (AMD EPYC, Intel Xeon).", "HSE06 band edges of Pb₂ZrTiO₆, at listed points and over the zone, in our DFT code (10 atoms): 21 s on 16 vCPUs (AMD EPYC).", "HSE06 band edges of Pb₂ZrTiO₆ over the zone, without and with spin–orbit coupling, each started from r²SCAN, in our DFT code (10 atoms): 351 s on 16 vCPUs (Intel Xeon).", "HSE06 band edges of InPS₄, at listed points and over the zone, in our DFT code (6 atoms): 10 s on 16 vCPUs (AMD EPYC)."]}